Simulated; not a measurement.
{"series": "OH replaced by X (0.8 per nm², or 1/9 for each (1×1) cell of the unreconstructed face), on a rearranged form of hydroxylated hexagonal La₂O₃(0001), with OH", "what_changes": "the halogen X", "about": "These values are gathered from the members' own records, and the series may have further members that aren't given here. A pair of members is compared in the methods that have both. The methods disagree on it if two put it in opposite orders, each by more than any stated margin, and it's otherwise too close to tell if one is within that margin. Signs are counted likewise. A percentage is null where the mean size is within the margin. Agreement between methods doesn't show that they're right.", "quantities": [{"quantity": "the mean energy of OH(surface) + HX(g) → X(surface) + H₂O(g), in eV", "methods_and_checks": ["r²SCAN+rVV10, on the lowest structures that a search on learned potentials and DFT's relaxations found. A mean or a change counts from the starting surface. RPBE, rev-vdW-DF2 and HSE06 are single points on the r²SCAN+rVV10 structures and lattice, and of those only rev-vdW-DF2 has dispersion. The cell keeps the untreated lattice, so a modified layer can be strained. Energies have no zero-point, thermal or spin–orbit terms, and none is a barrier. These values haven't been checked against measurements. The starting surface is a rearranged form, which a search with nothing added found below the surface as it was first made."], "members": [{"member": "F", "note": "The added atoms lie on the surface, and break none of its back bonds.", "r²SCAN+rVV10": -0.93, "RPBE": -0.98, "rev-vdW-DF2": -0.89, "HSE06": -0.96}, {"member": "Cl", "note": "The added atoms lie on the surface, and break none of its back bonds. New bonds among the surface's own atoms: 1 La–O. These changes count from a shifted, turned or mirrored copy of the starting surface, which is nearer to this structure.", "r²SCAN+rVV10": -1.46, "RPBE": -1.04, "rev-vdW-DF2": -1.31, "HSE06": -1.39}, {"member": "Br", "note": "The added atoms lie on the surface, and break none of its back bonds. New bonds among the surface's own atoms: 1 La–O.", "r²SCAN+rVV10": -1.68, "RPBE": -1.14, "rev-vdW-DF2": -1.48, "HSE06": -1.58}], "agreement": {"margin": 0.03, "all methods": {"on_each_member's_sign": {"agree": 3, "disagree": 0}, "on_each_pair's_order": {"agree": 3, "disagree": 0}}, "RPBE against r²SCAN+rVV10": {"on_each_member's_sign": {"agree": 3, "disagree": 0}, "on_each_pair's_order": {"agree": 3, "disagree": 0}, "mean_difference": 0.303, "mean_absolute_difference_as_percent_of_the_mean_size": 24.8, "mean_absolute_difference_in_changes_between_members_as_percent_of_their_mean_size": 78.7}, "rev-vdW-DF2 against r²SCAN+rVV10": {"on_each_member's_sign": {"agree": 3, "disagree": 0}, "on_each_pair's_order": {"agree": 3, "disagree": 0}, "mean_difference": 0.13, "mean_absolute_difference_as_percent_of_the_mean_size": 9.6, "mean_absolute_difference_in_changes_between_members_as_percent_of_their_mean_size": 21.3}, "HSE06 against r²SCAN+rVV10": {"on_each_member's_sign": {"agree": 3, "disagree": 0}, "on_each_pair's_order": {"agree": 3, "disagree": 0}, "mean_difference": 0.0467, "mean_absolute_difference_as_percent_of_the_mean_size": 4.9, "mean_absolute_difference_in_changes_between_members_as_percent_of_their_mean_size": 17.3}}}, {"quantity": "the rise of the vacuum level over the slab's inside, in eV", "methods_and_checks": ["r²SCAN+rVV10, on the lowest structures that a search on learned potentials and DFT's relaxations found. A mean or a change counts from the starting surface. RPBE, rev-vdW-DF2 and HSE06 are single points on the r²SCAN+rVV10 structures and lattice, and of those only rev-vdW-DF2 has dispersion. The cell keeps the untreated lattice, so a modified layer can be strained. Energies have no zero-point, thermal or spin–orbit terms, and none is a barrier. These values haven't been checked against measurements. The starting surface is a rearranged form, which a search with nothing added found below the surface as it was first made."], "members": [{"member": "F", "r²SCAN+rVV10": 0.04, "RPBE": 0.04, "rev-vdW-DF2": 0.04, "HSE06": 0.04}, {"member": "Cl", "r²SCAN+rVV10": 0.26, "RPBE": 0.27, "rev-vdW-DF2": 0.26, "HSE06": 0.26}, {"member": "Br", "r²SCAN+rVV10": 0.39, "RPBE": 0.39, "rev-vdW-DF2": 0.38, "HSE06": 0.39}], "agreement": {"margin": 0.03, "all methods": {"on_each_member's_sign": {"agree": 3, "disagree": 0}, "on_each_pair's_order": {"agree": 3, "disagree": 0}}, "RPBE against r²SCAN+rVV10": {"on_each_member's_sign": {"agree": 3, "disagree": 0}, "on_each_pair's_order": {"agree": 3, "disagree": 0}, "mean_difference": 0.00333, "mean_absolute_difference_as_percent_of_the_mean_size": 1.4, "mean_absolute_difference_in_changes_between_members_as_percent_of_their_mean_size": 2.9}, "rev-vdW-DF2 against r²SCAN+rVV10": {"on_each_member's_sign": {"agree": 3, "disagree": 0}, "on_each_pair's_order": {"agree": 3, "disagree": 0}, "mean_difference": -0.00333, "mean_absolute_difference_as_percent_of_the_mean_size": 1.4, "mean_absolute_difference_in_changes_between_members_as_percent_of_their_mean_size": 2.9}, "HSE06 against r²SCAN+rVV10": {"on_each_member's_sign": {"agree": 3, "disagree": 0}, "on_each_pair's_order": {"agree": 3, "disagree": 0}, "mean_difference": 0.0, "mean_absolute_difference_as_percent_of_the_mean_size": 0.0, "mean_absolute_difference_in_changes_between_members_as_percent_of_their_mean_size": 0.0}}}]}